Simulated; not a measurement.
{"material": "Fm-3m Al(111) on R-3m Bi₂Te₃(0001)", "family": "metals on semiconductors and insulators", "design": {"substrate": "Bi2Te3", "film": "Al", "fit": 1}, "method": "One abrupt interface between two stoichiometric slabs in vacuum, at 0 K, with the film strained to the substrate. Indices are on the axes of each space group's standard setting. Each crystal was relaxed beforehand in r²SCAN+rVV10 in VASP. The learned potential PET-MAD ranked its faces and endings, and with D3 chose the arrangement, and but for magnetic metals and some other magnets set the film's thinning and inner displacements and each slab's far face, which DFT holds as they are. r²SCAN+rVV10 in our DFT code (PAW, 480 eV, dipole correction) relaxed up to 6 Å on each side of the interface, and the same atoms of each slab alone, for up to three pairs of endings. The values are those of the pair with the highest work of separation less the cost of its two cuts, which is the potential's less what the bare slabs gain in DFT. Band edges are those of the unstrained bulk crystals in HSE06, plus any spin–orbit shift, lined up by the atoms' potentials in each slab's middle, and followed to the interface along any field there. The spin–orbit shifts of Bi₂Te₃ are HSE06's own, on that build. They're how far the whole zone's edges move, against the mean potential, when the coupling is turned on.", "check_against_measurements": {"summary": "The barriers were compared with published measurements on 249 pairs, whatever face was measured and with a pair's two barriers related by its measured gap, and were 0.45 eV off for electrons and 0.53 for holes (root mean square), with the largest misses on wide gaps. Their differences between two substrates under one metal beat predicting none, though for electrons only narrowly without the gaps of over 5 eV, but those between two metals on one substrate didn't: they were 0.44 eV off against 0.38, though 70% of those measured at 0.2 eV or more had the right sign. The works were compared with those of 62 pairs, mostly from liquid drops on ceramics or glass and then raised by 28% (the median by which the solid metals' calculated surface energies exceed their liquids' measured surface tensions), and were 0.76 J/m² too high on average, most of all on nitrides, SiC and diamond, and their differences were worse than predicting none (1.04 against 0.54 J/m²). The dipole is unchecked. Where two metals' barriers were calculated to differ by 0.65 eV or more, the measured difference was typically a third of that, so a ranking of metals is the calculation's, and may not hold in real contacts. The 25 electron barriers that were calculated at 0.6 eV or less, with 1.5 eV or more for holes, were 0.5 eV too low on average. About a fifth of the library was added after this comparison: most of its magnets, ordered alloys and semimetals, every crystal of over 24 atoms, and those with Pr, Nd or a noble gas. Eleven electron barriers with those metals, seven of them Cr's, were then 0.77 eV off, or 0.43 without Cr on BN, which was 2.2 eV too low. Three more were stopped unfinished.", "properties": {"electron barrier": {"bar": "missed, with an error in a change of substrate of 0.63 eV, against a bar of 0.40 and 1.31 for predicting no change", "least_change_taken_as_resolved": "0.65 eV"}, "hole barrier": {"bar": "missed, with an error in a change of substrate of 0.80 eV, against a bar of 0.40 and 1.71 for predicting no change", "least_change_taken_as_resolved": "0.8 eV"}}, "failed": {"a barrier's change between two metals on one substrate": "an error of 0.44 eV, against a bar of 0.40 and 0.38 for predicting no change", "work of separation": "an error in a change of 1.04 J/m², against a bar of 0.45 and 0.54 for predicting no change"}}, "known_limit": "Against measurements of liquid metals on crystals with a gap, this method's works of separation did worse than predicting no change. They are those of ideal, clean faces, and can be many times the measured ones, above all on diamond, SiC and nitrides. Our DFT code often warns that a k-mesh, which is shifted off Γ, lacks the crystal's symmetry. For 107 bulk crystals with that warning, the HSE06 gaps were within 0.1 eV of VASP's. Its effect on the slabs is untested.", "warnings": ["Nothing tests how far the two crystals would react in time, or whether this interface could be grown. Other faces, endings or oxygen contents can give very different values."], "caution": "Some of these results are doubtful; see the notes after them.", "substrate": {"formula": "Bi2Te3", "space_group": "R-3m", "lattice_lengths_A": [4.393, 4.393, 31.582], "face": "(0001)", "cells_in_the_ending": 1, "outer_planes_before_relaxing": "Te, Bi at 1.7 Å", "on_the_relaxed_bare_face": "each element's outermost atom lies at a depth of 0.0 Å for Te and 1.7 Å for Bi", "hse06_gap_eV": 0.08, "r2scan_rvv10_gap_without_spin_orbit_coupling_eV": 0.72, "spin_orbit_coupling_included": true, "bare_ionisation_energy_eV": 5.3, "bare_electron_affinity_eV": 5.21}, "film": {"formula": "Al", "space_group": "Fm-3m", "lattice_lengths_A": [3.978, 3.978, 3.978], "face": "(111)", "cells_in_the_ending": 1, "outer_planes_before_relaxing": "Al, Al at 2.3 Å", "note": "The lattice lengths are the unstrained crystal's, and the bare levels the strained film's.", "bare_work_function_eV": 4.2}, "fit": "7 cells of Al(111) on 3 of Bi₂Te₃(0001), with [2-31] along [10-10], in 50.1 Å² and 87 atoms; the film is strained by +2.2% and +2.2% in the plane and −1.6% along its normal", "values": {"electron_barrier_eV": null, "hole_barrier_eV": null, "work_of_separation_J_per_m2": 0.46, "shortest_distance_across_A": 2.86, "interface_dipole_eV": null}, "standard_errors": {"electron_barrier_eV": null, "hole_barrier_eV": null, "interface_dipole_eV": null}, "definitions": {"electron_barrier_eV": "The substrate's conduction edge less the Fermi level.", "hole_barrier_eV": "The Fermi level less the substrate's valence edge.", "work_of_separation_J_per_m2": "The energy to part the interface into two relaxed slabs, with the film still strained.", "shortest_distance_across_A": "The shortest distance between an atom of the substrate and one of the film.", "interface_dipole_eV": "How far joining raises the film's levels against the substrate's, from where a common vacuum level puts them.", "standard_errors": "Rough allowances for tied endings, a field in a slab, charge in r²SCAN's bands or a semimetal's gap on the k-mesh. They aren't statistical, and leave out the method's own error."}, "search": ["the learned potential PET-MAD, with D3's dispersion, relaxed 32 placings, and has a work of separation of 0.64 J/m² for this one", "Bi₂Te₃ ends, before relaxing and in one cell of its face, in Te, Bi at 1.7 Å"], "other_endings": [], "bonding": "shortest distance across 2.86 Å (Al–Te, the film's atom first); contacts within 1.17 times their covalent radii and 0.7 Å of both atoms' shortest: Al–Te 2.0 per nm² at 2.86 Å", "structure": {"cell_A": [[0.0, 7.609, 0.0], [-6.59, -3.805, 0.0], [0.0, 0.0, 56.0]], "symbols": "Te Bi Te Bi Te Te Bi Te Bi Te Te Bi Te Bi Te Te Bi Te Bi Te Te Bi Te Bi Te Te Bi Te Bi Te Te Bi Te Bi Te Te Bi Te Bi Te Te Bi Te Bi Te Al Al Al Al Al Al Al Al Al Al Al Al Al Al Al Al Al Al Al Al Al Al Al Al Al Al Al Al Al Al Al Al Al Al Al Al Al Al Al Al Al Al", "substrate_atoms": 45, "positions_from_the_learned_potential_A": [[-4.39, 0.0, 6.67], [-2.19, 1.27, 8.38], [-4.39, 2.54, 10.45], [-4.39, 0.0, 12.48], [-2.2, 1.27, 14.2], [-4.39, 2.54, 17.21], [-2.2, 3.8, 18.93], [-2.2, 1.27, 20.97], [-4.39, 2.54, 23.01], [-2.2, 3.8, 24.73], [-2.2, 1.27, 27.74], [-4.39, 2.54, 29.46], [-4.4, 0.04, 31.54], [-2.14, 1.24, 33.51], [-4.4, 2.53, 35.12], [-6.58, -3.8, 6.67], [-4.39, -2.53, 8.38], [-6.59, -1.26, 10.45], [-6.59, -3.8, 12.48], [-4.39, -2.54, 14.2], [-6.59, -1.27, 17.21], [-4.39, -0.0, 18.93], [-4.39, -2.54, 20.97], [-6.59, -1.27, 23.01], [-4.39, -0.0, 24.73], [-4.39, -2.54, 27.74], [-0.0, 2.54, 29.46], [-6.56, 3.78, 31.54], [-4.41, -2.46, 33.52], [-0.01, 2.54, 35.54], [-2.19, 3.81, 6.67], [-6.58, 1.27, 8.38], [-2.19, -1.26, 10.45], [-2.2, 3.8, 12.48], [-0.0, 5.07, 14.2], [-2.2, -1.27, 17.21], [-0.0, -0.0, 18.93], [-0.0, 5.07, 20.97], [-2.2, -1.27, 23.01], [-0.0, -0.0, 24.73], [-6.59, 1.27, 27.74], [-2.2, -1.27, 29.46], [-2.24, 3.78, 31.54], [-0.07, 5.03, 33.52], [-2.21, -1.26, 35.44], [-1.87, 4.73, 49.33], [-3.13, 3.64, 47.04], [-3.45, 5.27, 44.78], [-1.88, 4.72, 42.52], [-3.15, 3.64, 40.29], [-3.48, 5.24, 38.0], [-5.64, 1.47, 49.33], [-0.31, 4.18, 47.04], [-0.62, 5.81, 44.78], [-5.65, 1.46, 42.52], [-0.31, 4.17, 40.27], [-0.6, 5.8, 38.01], [-6.58, -1.25, 49.33], [-1.25, 1.46, 47.04], [-1.57, 3.09, 44.78], [-6.59, -1.25, 42.52], [-1.24, 1.47, 40.27], [-1.62, 3.1, 38.0], [-2.82, 2.01, 49.33], [-4.08, 0.92, 47.04], [-4.39, 2.55, 44.78], [-2.82, 2.01, 42.52], [-4.07, 0.93, 40.29], [-4.39, 2.54, 37.91], [-3.76, -0.71, 49.33], [-5.02, -1.8, 47.04], [-5.33, -0.17, 44.78], [-3.76, -0.71, 42.52], [-5.03, -1.8, 40.27], [-5.3, -0.14, 38.0], [-4.7, 4.18, 49.33], [-5.96, 3.09, 47.04], [-6.27, -2.88, 44.78], [-4.7, 4.18, 42.52], [-5.95, 3.08, 40.29], [-6.26, -2.94, 38.0], [-0.93, -0.16, 49.33], [-2.19, -1.26, 47.04], [-2.51, 0.38, 44.78], [-0.94, -0.17, 42.52], [-2.19, -1.26, 40.23], [-2.51, 0.39, 38.0]], "relaxed_positions_A": [[-4.39, 0.0, 6.67], [-2.19, 1.27, 8.38], [-4.39, 2.54, 10.45], [-4.39, 0.0, 12.48], [-2.2, 1.27, 14.2], [-4.39, 2.54, 17.21], [-2.2, 3.8, 18.93], [-2.2, 1.27, 20.97], [-4.39, 2.54, 23.01], [-2.2, 3.8, 24.73], [-2.2, 1.27, 27.74], [-4.39, 2.54, 29.46], [-4.39, 0.02, 31.51], [-2.13, 1.24, 33.51], [-4.39, 2.54, 35.16], [-6.58, -3.8, 6.67], [-4.39, -2.53, 8.38], [-6.59, -1.26, 10.45], [-6.59, -3.8, 12.48], [-4.39, -2.54, 14.2], [-6.59, -1.27, 17.21], [-4.39, 0.0, 18.93], [-4.39, -2.54, 20.97], [-6.59, -1.27, 23.01], [-4.39, 0.0, 24.73], [-4.39, -2.54, 27.74], [0.0, 2.54, 29.46], [-6.58, 3.79, 31.51], [-4.4, -2.48, 33.51], [0.01, 2.53, 35.43], [-2.19, 3.81, 6.67], [-6.58, 1.27, 8.38], [-2.19, -1.26, 10.45], [-2.2, 3.8, 12.48], [0.0, 5.07, 14.2], [-2.2, -1.27, 17.21], [0.0, 0.0, 18.93], [0.0, 5.07, 20.97], [-2.2, -1.27, 23.01], [0.0, 0.0, 24.73], [-6.59, 1.27, 27.74], [-2.2, -1.27, 29.46], [-2.21, 3.8, 31.51], [-0.04, 5.03, 33.51], [-2.19, -1.27, 35.36], [-1.89, 4.7, 49.51], [-3.15, 3.61, 47.22], [-3.47, 5.24, 44.96], [-1.9, 4.7, 42.7], [-3.15, 3.62, 40.41], [-3.47, 5.26, 38.11], [-5.66, 1.44, 49.51], [-0.33, 4.16, 47.22], [-0.64, 5.79, 44.96], [-5.66, 1.44, 42.7], [-0.32, 4.17, 40.41], [-0.61, 5.8, 38.11], [-6.6, -1.28, 49.51], [-1.27, 1.44, 47.22], [-1.58, 3.07, 44.96], [-6.6, -1.28, 42.7], [-1.26, 1.45, 40.41], [-1.59, 3.1, 38.11], [-2.83, 1.99, 49.51], [-4.09, 0.89, 47.22], [-4.41, 2.53, 44.96], [-2.84, 1.98, 42.7], [-4.08, 0.92, 40.41], [-4.39, 2.55, 38.03], [-3.78, -0.73, 49.51], [-5.03, -1.82, 47.22], [-5.35, -0.19, 44.96], [-3.78, -0.73, 42.7], [-5.03, -1.81, 40.41], [-5.31, -0.15, 38.12], [-4.72, 4.16, 49.51], [-5.98, 3.07, 47.22], [-6.29, -2.91, 44.96], [-4.72, 4.16, 42.7], [-5.96, 3.08, 40.42], [-6.26, -2.92, 38.12], [-0.95, -0.19, 49.51], [-2.21, -1.28, 47.22], [-2.53, 0.35, 44.96], [-0.96, -0.19, 42.7], [-2.2, -1.27, 40.39], [-2.51, 0.39, 38.11]], "largest_force_eV_per_A": 0.03}, "notes_on_the_results": {"warnings": ["Spin–orbit coupling may close or invert Bi₂Te₃'s gap, so its edges may be out by a few tenths of an eV.", "The Fermi level has reached r²SCAN's own conduction band, whose carriers hold it back, so the barriers are less sure. The edges are read just behind the relaxed atoms.", "The comparison with measurements had no search of the whole zone, and took every spin–orbit shift from r²SCAN, so it doesn't test how the edges of Bi₂Te₃ are found here."], "why_null": "Values of electron_barrier_eV, hole_barrier_eV and interface_dipole_eV that aren't known to be sound are left out."}, "run_times": ["structure search with the learned potential PET-MAD and D3 (87 atoms): 91 s on 16 vCPUs (AMD EPYC).", "r²SCAN+rVV10 potentials and edges of a bulk crystal in our DFT code (5 atoms): 7 s on 16 vCPUs (AMD EPYC).", "HSE06 band edges of a bulk crystal in our DFT code (5 atoms): 10 s on 16 vCPUs (AMD EPYC).", "r²SCAN+rVV10 relaxation of a slab in our DFT code, 3 runs (42 to 87 atoms): 37 to 490 s each on 16 vCPUs (AMD EPYC).", "r²SCAN+rVV10 single point of a slab in our DFT code, 3 runs (42 to 87 atoms): 20 to 275 s each on 16 vCPUs (AMD EPYC, Intel Xeon).", "HSE06 band edges of Bi₂Te₃, at listed points and over the zone, in our DFT code (5 atoms): 14 s on 16 vCPUs (AMD EPYC).", "HSE06 band edges of Bi₂Te₃ over the zone, without and with spin–orbit coupling, each started from r²SCAN, in our DFT code (5 atoms): 174 s on 16 vCPUs (Intel Xeon)."]}